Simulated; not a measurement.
{"series": "Pairs of a vacancy of Al with a defect on a site of As in zinc-blende AlAs, at the charge -1", "what_changes": "the partner", "about": "These values are gathered from the members' own records, and the series may have further members that aren't given here. A pair of members is compared in the methods that have both. The methods disagree on it if two put it in opposite orders, each by more than any stated margin, and it's otherwise too close to tell if one is within that margin. Signs are counted likewise. A percentage is null where the mean size is within the margin. Agreement between methods doesn't show that they're right.", "quantities": [{"quantity": "the relaxation volume with the Fermi level tied to the valence band's edge, in Å³", "methods_and_checks": ["Plane-wave PAW DFT, from supercells' stresses, with each method on its own lattice. Against measurements, and as a share of their mean size, HSE06 missed the volumes of 12 dopants in Si, Ge, GaAs and diamond by 20% on average, the pressure shifts of 16 levels in Si, Ge, GaAs and InP by 19%, and the traceless dipoles of 6 defects in Si and diamond by 26%, with every clear sign right. Most of those levels' shifts are largely the band's own. No other host was checked, and so no oxide or nitride."], "members": [{"member": "O on a site of As", "HSE06": -32.8, "DD-r²SCAN": -31.8, "r²SCAN": -32.5}, {"member": "Te on a site of As", "HSE06": -0.9, "DD-r²SCAN": 0.3, "r²SCAN": -0.3}], "agreement": {"margin": 0.7, "all methods": {"on_each_member's_sign": {"agree": 1, "disagree": 0, "too_close_to_tell": 1}, "on_each_pair's_order": {"agree": 1, "disagree": 0}}, "DD-r²SCAN against HSE06": {"on_each_member's_sign": {"agree": 1, "disagree": 0, "too_close_to_tell": 1}, "on_each_pair's_order": {"agree": 1, "disagree": 0}, "mean_difference": 1.1, "mean_absolute_difference_as_percent_of_the_mean_size": 6.5, "mean_absolute_difference_in_changes_between_members_as_percent_of_their_mean_size": 0.6}, "r²SCAN against HSE06": {"on_each_member's_sign": {"agree": 1, "disagree": 0, "too_close_to_tell": 1}, "on_each_pair's_order": {"agree": 1, "disagree": 0}, "mean_difference": 0.45, "mean_absolute_difference_as_percent_of_the_mean_size": 2.7, "mean_absolute_difference_in_changes_between_members_as_percent_of_their_mean_size": 0.9}}}]}